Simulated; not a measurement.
{"property": "ideal tensile strength", "host": "Rh", "host_structure": "fcc", "load": "tension along [2 1 1]", "series": ["Ideal strengths of fcc Rh", "The ideal strength of fcc crystals in tension along [2 1 1]"], "definition": "The crystal is stretched along [2 1 1], which is z, with its atoms and the other five stresses relaxed. The x axis is along [0 1 -1]. The ideal strength is the first peak of the true stress against the engineering strain, along a path that keeps the cell's periodicity and the symmetry that the load leaves. It is an upper bound for a crystal with no defects, and real ones usually fail far below it.", "method": "r²SCAN, PBEsol and RPBE each relaxed the crystal and followed its own path, in VASP 6.6.1 (a patched build), in a cell of 1 atom with 19,683 k-points and Methfessel–Paxton smearing of 0.16 eV. All values are from plane waves to 600 eV and the PAW dataset Rh_sv_GW. Stresses were corrected for the basis's Pulay stress. An optimiser of ours relaxed whatever the load's symmetry leaves free, until what was left should change the stress by about 1% or 0.02 GPa, though a point, even the peak, can be some 6% high where the crystal is about to give way. The highest point was then nudged, within that symmetry, and relaxed again more tightly. A fall of under 2% or 0.12 GPa isn't counted as a peak. The peak is the highest calculated point, so its strain can be off by half a step, and its stress can be about 2% low. The runs had no spin. r²SCAN's path was tested near its highest stress, and further back if it was unstable there. The test took the phonons by finite displacements (Phonopy), at the 32 wavevectors of a supercell of 32 atoms with 168 k-points, and long waves in every direction from the elastic constants under that stress. It misses instabilities at other wavevectors, and any that has healed by that strain. Wavevectors are in the conventional cell's reciprocal vectors. There is no spin–orbit coupling, zero-point motion or temperature.", "known_errors": "On the cases calculated so far, the main method missed its check against published measurements, most of them taken from abstracts or at second hand: the limit in tension should be at least the strength of the best whiskers, nanowires and sheets, and was 2.4 times that at the median of 31 axes. But it was over 10% below in 5, mostly fcc metals along [1 1 0], whose measurements are themselves doubtful. Over all, the order was right in 84% of the pairs whose measurements differ by over 30%. In a sample of cases, a finer k-mesh with less smearing moved most peaks by under 1%, but several metals' by up to 7%. Where a curve pauses, the mesh can also decide whether that pause counts as the first peak, and so change the value severalfold. Single points in a second code, our DFT code, on the same structures gave most peak stresses within 2%, and all over 1 GPa within 6%. A metal's first slope is less certain than its peak. ", "doubts": ["Some of these results are doubtful; see the notes after them."], "peak_stress_GPa": {"r2SCAN": 29.6, "PBEsol": 31.9, "RPBE": 25.9}, "agreement": "The methods span 6 GPa, or 21% of their mean size.", "strain_at_the_peak_percent": {"r2SCAN": 15.0, "PBEsol": 15.0, "RPBE": 15.0}, "how_the_path_ends": {"r2SCAN, PBEsol and RPBE": "The stress passes through a smooth peak."}, "earlier_instability": "In r²SCAN the path becomes unstable at about 7.9% strain and 24.1 GPa, which is 81% of its highest stress, by a soft phonon at q = (0, 0.5, -0.5). Beyond that the crystal would leave this path. It may fail there, or turn into a less symmetric form that carries more, which wasn't followed.", "peak_stress_over_modulus_under_this_load_r2SCAN": 0.068, "unstrained_crystal": {"space_group": "Fm-3m (225)", "conventional_cell_to_which_the_indices_refer": {"r2SCAN": {"a_ang": 3.8}, "PBEsol": {"a_ang": 3.78}, "RPBE": {"a_ang": 3.853}}, "modulus_under_this_load_from_the_elastic_constants_r2SCAN_GPa": 432, "the_same_from_a_parabola_through_the_path's_first_three_points_r2SCAN_GPa": 432, "structure_r2SCAN": {"cell_ang": [[0.0, 2.194, 1.551], [-1.344, 0.0, 2.327], [1.344, 0.0, 2.327]], "atoms_ang": ["Rh 0.000 0.000 0.000"]}}, "path_r2SCAN": {"columns": ["strain_percent", "stress_GPa", "energy_meV_per_atom", "volume_change_percent", "strain_along_x_percent", "strain_along_y_percent", "the_Rh–Rh_bond_that_stretches_most_ang"], "rows": ["0.0 | 0.0 | 0.0 | 0.0 | 0.0 | 0.0 | 2.687", "1.0 | 4.17 | 1.8 | 0.5 | -0.3 | -0.2 | 2.705", "2.5 | 9.83 | 10.7 | 1.3 | -0.7 | -0.5 | 2.733", "5.0 | 17.7 | 40.0 | 2.7 | -1.2 | -1.1 | 2.781", "7.5 | 23.5 | 83.2 | 4.0 | -1.6 | -1.6 | 2.829", "10.0 | 27.3 | 135.9 | 5.3 | -2.1 | -2.3 | 2.878", "12.5 | 29.3 | 193.7 | 6.4 | -2.5 | -3.0 | 2.927", "15.0 | 29.6 | 253.2 | 7.3 | -3.0 | -3.9 | 2.977", "17.5 | 28.7 | 311.2 | 8.1 | -3.4 | -4.8 | 3.027"]}, "tests_of_stability_r2SCAN": {"columns": ["strain_percent", "lowest_phonon", "stiffness_of_the_softest_long_wave_GPa"], "rows": ["7.5 | 0.81 THz at q = (0, 0.5, -0.5) | 59.9", "10.0 | 1.93i THz at q = (0, 0.5, -0.5) | 27.8", "12.5 | 2.59i THz at q = (0, 0.5, -0.5) | 1.9"]}, "path_PBEsol_strain_percent_and_stress_GPa": "0.0 0.01; 1.0 4.46; 2.5 10.5; 5.0 18.9; 7.5 25.2; 10.0 29.5; 12.5 31.7; 15.0 31.9; 17.5 31.2", "path_RPBE_strain_percent_and_stress_GPa": "0.0 0.01; 1.0 3.66; 2.5 8.62; 5.0 15.5; 7.5 20.6; 10.0 23.9; 12.5 25.7; 15.0 25.9; 17.5 25.2", "at_the_highest_stress_r2SCAN": {"space_group": "C2/m (12)", "stresses_xx_yy_zz_yz_xz_xy_GPa_tension_positive": [0.0, 0.02, 29.6, 0.02, 0.0, 0.0], "bonds_in_the_cell_with_their_lengths_unstrained_and_here_ang": ["2 Rh–Rh: 2.69 to 2.98", "1 Rh–Rh: 2.69 to 2.69", "2 Rh–Rh: 2.69 to 2.67", "1 Rh–Rh: 2.69 to 2.61"], "structure": {"cell_ang": [[0.0, 2.109, 1.676], [-1.304, 0.0, 2.676], [1.304, 0.0, 2.676]], "atoms_ang": ["Rh 0.000 0.000 0.000"]}}, "notes_on_the_results": {"doubts": ["At the highest stress, r²SCAN has a state with moments of up to 0.48 μB that is 3.5 meV an atom lower. On the same structure its stress is about 27.6 GPa, against 29.6 without spin."]}, "run_times": ["r²SCAN relaxation of the crystal, in VASP (1 atoms): 168 s on 16 vCPUs (AMD EPYC).", "r²SCAN relaxations along the path, in VASP, 2 runs (1 atoms): 1,177 to 1,273 s each on 16 vCPUs (AMD EPYC).", "r²SCAN single point at the peak, and a trial of moments, in VASP (1 atoms): 1,432 s on 16 vCPUs (AMD EPYC).", "r²SCAN phonons and stiffness of the unstrained crystal, in VASP (32 atoms): 3,901 s on 32 vCPUs (AMD EPYC).", "r²SCAN phonons and stiffness of the strained crystal, in VASP, 3 runs (32 atoms): 9,997 to 12,625 s each on 32 vCPUs (AMD EPYC, Intel Xeon).", "PBEsol relaxation of the crystal, in VASP (1 atoms): 27 s on 16 vCPUs (AMD EPYC).", "PBEsol relaxations along the path, in VASP (1 atoms): 1,146 s on 16 vCPUs (Intel Xeon).", "RPBE relaxation of the crystal, in VASP (1 atoms): 35 s on 16 vCPUs (AMD EPYC).", "RPBE relaxations along the path, in VASP (1 atoms): 1,177 s on 16 vCPUs (AMD EPYC)."]}